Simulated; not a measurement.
{"formula": "Ba2Te3O8", "space_group": "C2/c", "property": "band gap", "method": {"name": "HSE06, without phonons or spin–orbit coupling, but for the values that name the coupling", "program": "dft", "known_error": "In our tests on crystals other than halides to which it gave 4 to 6 eV, HSE06 missed 14 measured band gaps by 0.4 eV on average, nearly always too narrow, and 28 edges of absorption by as much, either way."}, "notes": ["The change that spin–orbit coupling makes to the gap is from HSE06 made self-consistent with it.", "Coordinates of k are in the reciprocal axes of the conventional cell."], "values": {"band_gap_eV": 4.94, "gap_type": "direct", "valence_top_at": "zone-boundary point k = (0.5, 0.5, −0.5)", "conduction_bottom_at": "zone-boundary point k = (0.5, 0.5, −0.5)", "least_direct_gap_eV": 4.94, "band_gap_with_spin_orbit_eV": 4.92, "least_direct_gap_with_spin_orbit_eV": 4.92}, "structure": {"cell": {"a": 14.74, "b": 6.309, "c": 13.724, "beta": 98.93}, "sites": [["Ba", "8f", 0.2248, 0.1301, 0.3528], ["Te", "4e", 0, 0.8442, 0.25], ["Te", "8f", 0.1183, 0.0955, 0.084], ["O", "8f", 0.0522, 0.0245, 0.3496], ["O", "8f", 0.1219, 0.1225, 0.6843], ["O", "8f", 0.1738, 0.3016, 0.1693], ["O", "8f", 0.2202, 0.021, 0.5394]], "relaxed_in": "r²SCAN+rVV10", "starting_structure": "a guess, made by putting other elements into another crystal's structure, and relaxing or resizing it with learned potentials"}, "ground_state": {"method": "r²SCAN+rVV10", "program": "dft", "energy_above_hull_meV_per_atom": 96, "band_gap_eV": 4.0, "band_gap_with_spin_orbit_eV": 3.98, "magnetic_order": "none"}, "run_times": {"this_property": ["HSE06 single point with band energies, 2 runs (26 atoms, 9 k-points): 22 s (bands at 2 k-points) and 27 s (bands at 6 k-points) on 16 vCPUs (AMD EPYC).", "HSE06+SOC single point with band energies (26 atoms, 9 k-points, bands at 2 k-points): 80 s on 32 vCPUs (AMD EPYC).", "Together these used 56 vCPU-minutes."]}}